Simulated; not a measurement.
{"what": "One Cl atom of 5 eV hits bare W(110), along the normal, as an ion from a plasma would", "aimed_at": "point 1 of an evenly scattered sequence", "series": "Other records change one of the energy, the projectile, the angle, the aim and the surface.", "method": "Born–Oppenheimer dynamics on r²SCAN forces from plane-wave PAW DFT in VASP, at a cutoff of 400 eV, with the PAW files W_sv_GW and Cl_h, the Γ point, Gaussian smearing of 0.2 eV and no dipole correction. Our script moved the atoms by velocity Verlet, with a varying time step. The slab was relaxed in r²SCAN, to forces of 0.03 eV/Å, and starts at rest, with no thermal or zero-point motion. The Cl arrives as a neutral atom with 5 eV far from the surface, and stands for an ion that has been neutralised on its way in. It starts 1.0 Å beyond a bond's length, without spin, which the metal would soon quench, and at the speed that gives the total energy of the spin-polarised atom far away. The atoms at the slab's back are on weak springs, with friction and a mass of at least 16 daltons, so that they take up the shock as a deep solid would. Atoms over 5.4 Å to the side of the first contact have a weaker friction, which takes up what would have spread sideways, unless the projectile has touched them or they're off their sites. Spin-polarised states are tried as atoms come loose, but only for H and for those with two or more unpaired electrons when free, and not always for fast ones, which can be taken out from 1 Å beyond a bond's length. If a trial's state is lower, and the atom or group that gains the moment is loose, that gets the difference back as motion, having been pulled back by too high a state. Otherwise the difference is lost. Whatever comes clear of the slab is taken out of the cell, and its energy is corrected for the rest of its way by calculating it and the slab apart. The run ends 60 fs after the last atom had 1 eV or was on its way out, or at a limit of time or steps. It goes on for up to 510 fs after the hardest collision while a halogen, or a projectile heavier than He, is driven in and most of the energy is potential, since it may then rebound. If a bond has changed, an atom other than H is over 2 Å from its place, or the slab has gained or lost an atom, it's then relaxed with its back held, which is a sudden quench.", "surface": "The slab was cut from the bulk crystal, with 5 atomic layers. The lowest 2 are held at the bulk's places. For this impact it was repeated sideways, to 2.17 times the area. The cell is W₁₃₀, over 184 Å², and 8.9 Å thick. Here only 26 atoms count as its back, and the rest are free.", "known_errors": "This is one trajectory, and no yield or mean. The first collision changes smoothly with the aim and the energy, but what leaves and what damage stays can change wholly with a shift of a few tenths of an Å, as a real surface's vibrations would bring. The surface is undamaged, where one under a plasma is soon disordered. The electrons stay in their ground state, so an ion's neutralisation energy and any heating of the electrons are left out. The usual cells' sizes and frictions were tested with the learned potential NEP89 and a ZBL repulsion, on 780 impacts of Ar at 25 to 75 eV on 13 surfaces, against cells of about 800 to 1,500 atoms, which for the amorphous ones were wider but no deeper. The projectile's fate was the same in 97%, and the energy that it kept differed by a mean 0.4% of the impact's. Where either cell lost an atom off its top, both lost as many in about 70%. The counts of broken bonds differed by 28% of their mean. This sort of impact hasn't been checked against measurements.", "doubts": ["Some of these results are doubtful; see the notes after them."], "depths": "Depths count down from the host's top, which is the highest atom of its own elements in the slab at rest, outside any loose molecule, and are negative above that. Bonds are judged by distance.", "first_atoms_near_the_line_of_flight_in_r²SCAN": [{"atom": "W", "depth_Å": 0.0, "off_the_line_by_Å": 0.87, "bonded_to": "10 W", "its_shortest_bond_Å": 2.67, "Bader_charge_e": -0.06}, {"atom": "W", "depth_Å": 2.15, "off_the_line_by_Å": 0.84, "bonded_to": "14 W", "its_shortest_bond_Å": 2.67, "Bader_charge_e": 0.05}, {"atom": "W", "depth_Å": 4.4, "off_the_line_by_Å": 0.87, "bonded_to": "14 W", "its_shortest_bond_Å": 2.74, "Bader_charge_e": 0.01}, {"atom": "W", "depth_Å": 6.64, "off_the_line_by_Å": 0.84, "bonded_to": "14 W", "its_shortest_bond_Å": 2.67, "Bader_charge_e": 0.05}], "outcome_in_r²SCAN": "The Cl stays, and once relaxed lies 1.9 Å above the host's top, bonded to 3 W (2.46 to 2.60 Å). Nothing leaves within 704 fs. Once relaxed, the slab's remaining atoms are within 0.1 Å of their places, and no bond between them is broken or new.", "the_trajectory_in_r²SCAN": {"fs": 704, "steps": 317, "the_projectile's_greatest_depth_Å": -1.42, "its_closest_approaches_Å": {"W": 1.76}, "greatest_kinetic_energy_of_one_of_the_slab's_atoms_eV": {"W": {"in_the_trajectory": 2.37, "from_a_head-on_collision_of_two_free_atoms": 2.71}}, "where_the_energy_is_at_the_end_eV": {"the_motion_of_all_that_left": 0.0, "the_motion_of_all_that_stayed": 1.62, "potential_energy": 0.43, "taken_up_by_friction": 2.73, "lost_by_the_total's_error": 0.22}, "some_steps": {"columns": ["fs", "the projectile's depth, Å", "its kinetic energy, eV", "its nearest atom, Å", "the slab's kinetic energy, eV", "the potential energy, eV"], "rows": [[1.3, -3.47, 6.72, "W 3.58", 0.0, -1.73], [11.4, -2.84, 7.72, "W 2.97", 0.01, -2.75], [20.9, -2.21, 8.42, "W 2.36", 0.03, -3.48], [32.9, -1.51, 2.75, "W 1.77", 0.3, 1.97], [34.9, -1.46, 2.09, "W 1.76", 0.65, 2.29], [46.4, -1.52, 5.69, "W 2.25", 2.48, -3.22], [57.5, -1.78, 6.04, "W 2.33", 2.16, -3.23], [68.4, -2.1, 6.12, "W 2.49", 1.54, -2.69], [193.3, -2.2, 4.94, "W 2.30", 2.11, -2.31], [318.4, -3.09, 3.16, "W 3.12", 1.63, -0.6], [466.5, -3.61, 1.51, "W 3.89", 1.38, 0.37], [699.8, -3.52, 0.27, "W 3.83", 1.35, 0.45]]}}, "the_hardest_collision": {"about": "The step with the greatest force on the projectile, before anything had left. Its potential energy counts from the slab at rest and the projectile far away, and is a single point in each method on r²SCAN's structures. ", "fs": 34.9, "depth_Å": -1.46, "nearest_atom": "W", "distance_Å": 1.76, "r²SCAN_force_eV_per_Å": 28.5, "the_projectile's_kinetic_energy_eV": 2.09, "potential_energy_eV": {"r²SCAN": 2.29, "r²SCAN+rVV10": 2.08, "PBEsol": 1.63, "RPBE": 3.01}, "the_methods'_spread": "1.38 eV, which is 28% of the impact's energy"}, "afterwards": {"about": "The slab was relaxed in r²SCAN to forces of 0.06 eV/Å, which can leave a few tenths of an eV of strain. The lasting energy is that of this slab over the untouched slab's and the free projectile's. The other methods' are single points on r²SCAN's structures. One k-point couples the damage to its periodic images, so each method's value includes -0.01 eV, by which a shifted 2×2 mesh changes r²SCAN's on the same structures.", "lasting_energy_eV (negative is downhill)": {"r²SCAN": -4.14, "r²SCAN+rVV10": -4.32, "PBEsol": -4.45, "RPBE": -3.59}, "methods_on_its_sign": "they agree", "the_projectile's_place": "15.80 12.84 1.92"}, "starting_structure": {"about": "36 atoms at and beneath the first contact, relaxed in r²SCAN. All places are in Cartesian Å, with x and y from the aim, and z from the host's top. The line of flight crosses x = y = 0 at z = 2.00.", "cell": [[8.579, -10.784, 0.0], [13.821, 4.044, 0.0], [0.0, 0.0, 22.9]], "atoms": ["W -0.59 -0.64 0.00", "W -0.11 2.05 0.00", "W 2.27 0.71 0.00", "W 1.80 -1.99 0.00", "W -2.97 0.70 0.00", "W -1.06 -3.34 0.00", "W -3.45 -1.99 0.00", "W -2.49 3.40 0.00", "W 2.75 3.40 0.00", "W 4.66 -0.64 0.00", "W 0.37 4.75 0.00", "W 1.32 -4.69 0.00", "W 4.18 -3.34 0.00", "W 5.13 2.05 0.00", "W -5.35 2.05 0.00", "W -5.83 -0.64 0.00", "W 0.84 0.03 -2.15", "W -1.54 1.38 -2.15", "W -2.02 -1.32 -2.15", "W 0.37 -2.67 -2.15", "W 1.32 2.73 -2.15", "W 3.23 -1.32 -2.15", "W 3.70 1.38 -2.15", "W -1.06 4.07 -2.15", "W -4.40 0.03 -2.15", "W -2.49 -4.01 -2.15", "W -3.92 2.73 -2.15", "W 2.75 -4.01 -2.15", "W -0.11 -5.36 -2.15", "W -0.59 -0.64 -4.40", "W -0.11 2.05 -4.40", "W 2.27 0.70 -4.40", "W 1.80 -1.99 -4.40", "W -2.97 0.70 -4.40", "W -1.06 -3.34 -4.40", "W -3.45 -1.99 -4.40"]}, "notes_on_the_results": {"doubts": ["The total energy fell by up to 0.25 eV (5% of the impact's energy).", "The run reached its limit of time at 704 fs, while an atom was still fast or loose or might rebound, so more might yet have happened."]}, "run_times": ["r²SCAN relaxation in VASP, 2 runs (130 atoms): 6,508 to 8,967 s each on 32 vCPUs (AMD EPYC).", "single points of a free atom or molecule in VASP, in several spin states (r²SCAN) (1 atoms): 28 s on 16 vCPUs (AMD EPYC).", "a leg of a r²SCAN trajectory in VASP, 4 runs (131 atoms): 12,067 to 12,180 s each on 32 vCPUs (AMD EPYC).", "single points in VASP (r²SCAN, r²SCAN+rVV10, PBEsol, RPBE), 3 runs (130 to 131 atoms): 1,551 to 3,427 s each on 32 vCPUs (AMD EPYC, Intel Xeon).", "single points of a free atom or molecule in VASP, in several spin states (r²SCAN, r²SCAN+rVV10, PBEsol, RPBE) (1 atoms): 68 s on 16 vCPUs (AMD EPYC).", "r²SCAN relaxation in VASP, after an impact (131 atoms): 5,215 s on 32 vCPUs (Intel Xeon).", "single point in VASP (r²SCAN), 2 runs (130 to 131 atoms): 2,876 to 4,326 s each on 32 vCPUs (AMD EPYC, Intel Xeon).", "r²SCAN single point in VASP, with Bader's charges by critic2 (130 atoms): 938 s on 32 vCPUs (AMD EPYC)."]}